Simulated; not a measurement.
{"formula": "MnNbTe2", "space_group": "Cmce", "property": "altermagnetism and spin splitting", "method": {"name": "r²SCAN+rVV10", "program": "dft", "known_error": "Its classing of a given order agreed with a second analysis for all 137 antiferromagnets in our tests, so it is as sure as the calculated order and structure."}, "notes": ["In the calculated order, spins are opposed in all of the Mn–Nb pairs at 2.69 Å and in none of the Mn–Mn pairs at 2.79 Å. The real crystal's pattern can be another.", "The values leave out spin–orbit coupling.", "The remaining notes are on the crystal's structure and ground state.", "r²SCAN+rVV10 can give a metal moments that are too large, or that the real one lacks, and can choose the wrong order."], "caution": "The crystal's structure or ground state is in some doubt; see the notes after the results.", "values": {"is_altermagnet": false, "largest_spin_moment_within_a_sphere_μB": 3.46, "best_other_order_less_best_altermagnet_meV_per_magnetic_atom": -155}, "structure": {"cell": {"a": 8.348, "b": 14.871, "c": 6.372}, "sites": [["Mn", "8f", 0, 0.0685, 0.149], ["Nb", "8d", 0.276, 0, 0], ["Te", "8e", 0.25, 0.1645, 0.25], ["Te", "8f", 0, 0.1052, 0.735]], "relaxed_in": "r²SCAN+rVV10", "starting_structure": "a guess, made by putting other elements into another crystal's structure, and relaxing or resizing it with learned potentials"}, "ground_state": {"method": "r²SCAN+rVV10", "program": "dft", "energy_above_hull_meV_per_atom": 90, "magnetic_order": "antiferromagnetic", "kind_of_order_is_decided_in_this_method": false}, "notes_on_the_results": {"notes": ["It isn't an altermagnet, since a translation takes one spin's atoms to the other's, which makes the two spins' bands the same at every k-point. Of the orders that were searched, the best altermagnet lies 155 meV per Mn or Nb atom higher. That compares the best order of each sort on the structure and k-points of the search's rougher runs, and so leaves out what each gains by relaxing.", "The remaining notes are on the crystal's structure and ground state.", "The crystal's relaxation began in space group P2_1/c with 16 atoms in the primitive cell, and ended within 0.03 Å of the higher symmetry of space group Cmce.", "The magnetic order is undecided, since the lowest states are too close to rank with confidence."]}}